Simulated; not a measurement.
{"formula": "RaSrN4", "space_group": "C2", "property": "band gap", "method": {"name": "HSE06, without phonons or spin–orbit coupling", "program": "dft", "known_error": "We have no test on such magnets, and in our tests on 44 magnetic insulators of 3d metals HSE06 missed the measured gap by 0.7 eV on average."}, "notes": ["Whether the gap is direct is judged in the zone of the magnetic cell, which is twice as large as the crystal's primitive cell and folds its bands.", "HSE06 with spin–orbit coupling isn't set up here for magnets.", "Spin–orbit coupling, which is left out, may change this gap.", "The remaining notes are on the crystal's structure and ground state.", "Nearly all the compounds of Ra from which the hull is built are copies of like elements' compounds, so a missing competing phase is likelier than usual."], "caution": "The crystal's structure or ground state is in some doubt; see the notes after the results.", "structure": {"cell": {"a": 6.869, "b": 4.497, "c": 7.222, "beta": 106.2}, "sites": [["Ra", "2a", 0, 0, 0], ["Sr", "2b", 0, 0.4076, 0.5], ["N", "4c", 0.1985, 0.8413, 0.6799], ["N", "4c", 0.2051, 0.5529, 0.2271]], "relaxed_in": "r²SCAN", "starting_structure": "a guess, made by putting other elements into another crystal's structure, with its cell estimated from like compounds, by learned potentials and a fit to DFT's volumes"}, "values": {"band_gap_eV": 0.52, "gap_type": "indirect", "least_direct_gap_eV": 0.87, "band_gap_with_spin_orbit_eV": null, "sizes_of_the_largest_moments_within_atomic_spheres_μB": {"N": 0.28}}, "ground_state": {"method": "r²SCAN", "program": "dft", "energy_above_hull_meV_per_atom": 33, "band_gap_eV": 0.0, "band_gap_with_spin_orbit_eV": 0.0, "magnetic_order": "antiferromagnetic"}, "notes_on_the_results": {"notes": ["The structure was relaxed as a metal's, since r²SCAN leaves it no gap.", "The remaining notes are on the crystal's structure and ground state.", "Only some starts reach its moments, and DFT often gives such a metal moments that the real one lacks, so this one's may not be real."]}, "run_times": {"this_property": ["HSE06 single point with band energies, 2 runs (12 atoms, 72 k-points, spin-polarised): 41 s (bands at 5 k-points) and 42 s (bands at 8 k-points) on 32 vCPUs (Intel Xeon)."]}}